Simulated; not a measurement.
{"formula": "K8PuO6", "space_group": "R-3", "property": "Bader charges", "method": {"name": "r²SCAN+rVV10, with Bader's analysis of the density", "program": "our DFT code", "known_error": "In our tests on over 100 crystals, our DFT code's and VASP's mean charges of an element differed by 0.01 e in the median, and by about 0.3 e at most, in perchlorates, where our DFT code's match a calculation with all the electrons."}, "notes": ["Sites are numbered by element in the order of the structure's list, and are given only where an element's atoms differ by 0.05 e or more.", "A Bader charge is not an oxidation state: in a salt it's usually smaller, and in an alloy it also counts how the atoms share the space.", "Our own script averages the atoms' charges, and gives any maximum of the density on a bond between two like atoms of a non-metal or metalloid to those atoms.", "Electrons between the atoms, as in an electride, count as an atom's unless the density has a maximum there.", "The values leave out spin–orbit coupling.", "The remaining notes are on the crystal's structure and ground state.", "A partly filled 5f shell has several states in r²SCAN, and a calculation can end in one that is up to 0.1 eV per atom above the lowest, with another gap and another ranking of the magnetic orders.", "r²SCAN+rVV10 can give a metal moments that are too large, or that the real one lacks, and can choose the wrong order."], "caution": "The crystal's structure or ground state is in some doubt; see the notes after the results.", "values": {"mean_charges_e": {"K": 0.69, "Pu": 2.57, "O": -1.25}, "charges_of_unlike_sites_e": {"K1": 0.81, "K2": 0.65}, "mean_basin_volumes_Å3": {"K": 27.2, "Pu": 14.3, "O": 17.0}, "electrons_outside_the_atoms_per_formula_unit": 0.62}, "structure": {"cell": {"a": 6.501, "c": 30.05}, "sites": [["K", "6c", 0, 0, 0.3334], ["K", "18f", -0.0003, 0.3526, 0.9082], ["Pu", "3a", 0, 0, 0], ["O", "18f", 0.0002, 0.7383, 0.9587]], "relaxed_in": "r²SCAN+rVV10", "starting_structure": "a guess, made by putting other elements into another crystal's structure, and relaxing or resizing it with learned potentials"}, "ground_state": {"method": "r²SCAN+rVV10", "program": "our DFT code", "energy_above_hull_meV_per_atom": 18, "magnetic_order": "ferromagnetic", "kind_of_order_is_decided_in_this_method": false}, "notes_on_the_results": {"notes": ["The density has maxima away from the nuclei, whose 0.62 electrons per formula unit belong to no atom.", "The basins leave out 9% of the cell, where the density is under 0.001 electrons per bohr³ or belongs to no atom.", "The remaining notes are on the crystal's structure and ground state.", "The ground state's moments on plutonium are the spins alone, without the orbital moments that spin–orbit coupling brings. The real moments on plutonium, and their order, may be quite different, or they may vanish.", "The magnetic order is undecided, since the lowest states are too close to rank with confidence.", "A distortion to a lower symmetry strains the crystal by up to 0.3% and shifts atoms by up to 0.01 Å, which is averaged out in the structure that is given.", "r²SCAN puts the filled 5f levels of plutonium too high and the empty ones too low, which can close a gap, and then makes its magnetic order unreliable. Such salts are usually insulators, so the real crystal may well have a gap.", "Spin–orbit coupling takes the ground state's density of states at the Fermi level from 0.10 to 0.00 per eV per atom.", "The moments vanish in a run with spin–orbit coupling, so the magnetic order that is given may exist only without it."]}, "run_times": {"this_property": ["Our DFT code, r²SCAN+rVV10 single point with Bader charges (15 atoms, 256 k-points, spin-polarised): 1.9 min on 16 vCPUs (AMD EPYC)."]}}